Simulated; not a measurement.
{"series": "Competing phases: perovskite SrTiO₃ with 2 M for Ti in 8 formula units, with its cations in a quasi-random order, stress-free", "what_changes": "M", "about": "These values are gathered from the members' own records, and the series may have further members that aren't given here. A pair of members is compared in the methods that have both. The methods disagree on it if two put it in opposite orders, each by more than any stated margin, and it's otherwise too close to tell if one is within that margin. Signs are counted likewise. A percentage is null where the mean size is within the margin. Agreement between methods doesn't show that they're right.", "quantities": [{"quantity": "its energy over the compounds into which it could split, in meV per formula unit", "methods_and_checks": ["DFT in VASP at 0 K, in small ordered cells, from structures that the learned potential PET-MAD proposed. Each functional has its own relaxations, but for HSE06, which is on the r²SCAN+rVV10 structures. For such cells it has no check against measurements. A doped cell is one arrangement in one shape of cell, either of which can decide the sign of a change."], "members": [{"member": "Hf", "note": "As the cell repeats, its added Hf atoms form endless rows of sites under 4 Å apart.", "r²SCAN+rVV10": 56.4, "PBEsol": 53.6, "LDA": 61.3, "HSE06": 56.6}, {"member": "Sn", "note": "As the cell repeats, its added Sn atoms form endless rows of sites under 4 Å apart.", "r²SCAN+rVV10": 28.7, "PBEsol": 30.3, "LDA": 31.3, "HSE06": 33.2}, {"member": "Zr", "note": "As the cell repeats, its added Zr atoms form endless rows of sites under 4 Å apart.", "r²SCAN+rVV10": 68.3, "PBEsol": 60.3, "LDA": 70.1, "HSE06": 65.0}], "agreement": {"margin": 1.5, "all methods": {"on_each_member's_sign": {"agree": 3, "disagree": 0}, "on_each_pair's_order": {"agree": 3, "disagree": 0}}, "PBEsol against r²SCAN+rVV10": {"on_each_member's_sign": {"agree": 3, "disagree": 0}, "on_each_pair's_order": {"agree": 3, "disagree": 0}, "mean_difference": -3.07, "mean_absolute_difference_as_percent_of_the_mean_size": 8.1, "mean_absolute_difference_in_changes_between_members_as_percent_of_their_mean_size": 24.2}, "LDA against r²SCAN+rVV10": {"on_each_member's_sign": {"agree": 3, "disagree": 0}, "on_each_pair's_order": {"agree": 3, "disagree": 0}, "mean_difference": 3.1, "mean_absolute_difference_as_percent_of_the_mean_size": 6.1, "mean_absolute_difference_in_changes_between_members_as_percent_of_their_mean_size": 7.8}, "HSE06 against r²SCAN+rVV10": {"on_each_member's_sign": {"agree": 3, "disagree": 0}, "on_each_pair's_order": {"agree": 3, "disagree": 0}, "mean_difference": 0.467, "mean_absolute_difference_as_percent_of_the_mean_size": 5.2, "mean_absolute_difference_in_changes_between_members_as_percent_of_their_mean_size": 19.7}}}]}